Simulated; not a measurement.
{"property": "nucleation of a metal on a surface: a small cluster, flat against heaped", "metal": "Ta", "atoms": 6, "substrate": "α-cristobalite SiO₂(101) with 4.9 single silanols per nm²", "series": ["Ta clusters on α-cristobalite SiO₂(101) with 4.9 single silanols per nm², by the number of atoms", "Clusters of 6 atoms on α-cristobalite SiO₂(101) with 4.9 single silanols per nm², by the metal", "Clusters of 6 Ta atoms, by the substrate"], "slab": "The slab was cut from the bulk crystal, with two sheets of tetrahedra. Its lowest layers are held at the bulk's places, and their cut bonds are capped with H. Its top was annealed with the learned potential PET-MAD-S 1.6, and r²SCAN+rVV10 then chose among several forms. Its cell has 112 atoms.", "method": "Plane-wave PAW DFT, with a dipole correction, a 2×2 k-mesh and 0.03 eV of Gaussian smearing, from which the energies are extrapolated to none. r²SCAN+rVV10 (cutoff 570 eV) chose the structures. PBEsol (510 eV) and rev-vdW-DF2 (510 eV) relaxed those again wherever they give a value, with no wider search. All are on r²SCAN+rVV10's lattice. HSE06+D3(BJ) (510 eV) gives single points on r²SCAN+rVV10's structures. In the DFT code each final energy had a search for lower electronic states with collinear spins, which doesn't try every magnetic order. There is no spin–orbit, zero-point or thermal term, and no vibrations were calculated. The free atom is in each method's lowest state, which needn't be the real atom's.", "search": "The learned potentials PET-MAD-S v1.6.0 and PET-OMat-S v1.0.0 (with D3) and a third one relaxed 526 random, grown and altered starts, and any that split or came within 4.3 Å of its periodic image was dropped. r²SCAN+rVV10 at 450 eV on a 1×1 k-mesh shifted off Γ began to relax 19 of their low structures, and went on with 7, of which 4 had the full settings. A potential also chose some of the relaxations' steps, but every structure here ends on DFT's own forces (at most 0.06 eV/Å, or 0.08 in the other relaxed methods).", "definitions": "A cluster is heaped if an atom sits on top of others, or stands over 1.2 Å above one and clearly further from the slab, so an upright one counts. Any other is called flat, and can be tilted, puckered or even three-dimensional. Either may be a saddle. One under which a bond of the slab has parted counts apart, as reacted. Reactions, alloying and defects weren't searched for. But for their difference, the energies are of the lower of flat and heaped, and a positive binding is a gain.", "known_errors": "This method missed our own marks against measurements. In r²SCAN+rVV10, dimers' binding on metals had a median error of 47% (0.09 eV; always guessing the measured median gives 34%), too strong in 6 of 14, with the right sign in 10 of 11 changes over 0.1 eV. Lone atoms' binding, nearly all on metals, had a median error of 26% (0.53 eV; always guessing the measured median gives 15%), too strong in 21 of 26, with the right sign in 48 of 62 changes over 0.1 eV. Whether the flat cluster of six is the lower gave the observed wetting in 50 of 59 pairs, and wrongly said 'wets' in 9 and 'does not wet' in 0, while guessing that metals alone are wetted gets 50. No nitride, silica or passivated face was among these. A search of twice the effort from another seed, on 25 random pairs of this sort, ended over 0.1 eV lower for 8 of 129 structures and as much higher for 1 (by at most 1.2 eV, or 11% of that one's binding against free atoms). It found 6 forms that the first hadn't, and missed 3. With a denser mesh (and a metal one layer thicker) or a wider sheet, the binding per atom of 12 clusters of four against free atoms moved by at most 0.09 eV (2%). Heaped less flat moved by at most 0.11 eV (10% of its mean size), but for one case whose new search missed the lowest heap, by 2.0 eV.", "doubts": ["Some of these results are doubtful; see the notes after them."], "note": "Its flat form's atoms differ in height by 0.9 Å, so that form isn't a level layer.", "energies_eV": {"heaped less flat, for the whole cluster (positive if flat is lower)": {"r²SCAN+rVV10": -3.95, "HSE06+D3(BJ)": -4.03}, "binding per atom, against lone adatoms": {"r²SCAN+rVV10": 4.01, "HSE06+D3(BJ)": 3.83}, "binding of the last atom, against a lone adatom": {"r²SCAN+rVV10": 4.93}, "energy per atom over the bulk metal": {"r²SCAN+rVV10": 3.08, "PBEsol": 2.98, "rev-vdW-DF2": 2.86}, "binding per atom, against free atoms": {"r²SCAN+rVV10": 5.23, "PBEsol": 5.95, "rev-vdW-DF2": 5.4, "HSE06+D3(BJ)": 4.98}, "binding against two clusters, of 4 and 2 atoms": {"r²SCAN+rVV10": 6.56, "PBEsol": 6.24, "HSE06+D3(BJ)": 6.52}, "binding against two clusters, of 3 and 3 atoms": {"r²SCAN+rVV10": 6.9, "PBEsol": 7.29, "rev-vdW-DF2": 7.21}}, "agreement_on_the_sign": {"heaped less flat, for the whole cluster (positive if flat is lower)": "all 2 methods agree", "binding per atom, against lone adatoms": "all 2 methods agree"}, "changes_of_form": ["In PBEsol the flat cluster became heaped.", "In rev-vdW-DF2 the flat cluster didn't converge."], "reacted_over_the_lowest_intact_in_r²SCAN+rVV10_eV": -6.08, "structures_in_r²SCAN+rVV10": {"surface_cell_ang": [[12.86, 0.0], [-2.05, 12.69]], "flat": {"shape": "three-dimensional", "raised_atoms": 0, "distances_between_neighbours_ang": [2.31, 2.34, 2.54, 2.58, 2.65, 2.68, 2.69, 2.8, 2.84], "each_atom's_nearest_in_the_slab_ang": ["O 2.11", "O 2.40, H 2.49", "O 2.70, H 3.10", "O 2.33", "O 2.15", "O 2.41, H 2.71"], "heights_over_the_clean_slab's_highest_atom_but_H_ang": [1.23, 1.0, 1.26, 1.71, 0.81, 1.58], "largest_move_of_a_slab_atom_but_H_ang": 1.2, "bader_charge_e": 1.27, "atoms'_Hirshfeld_moments_muB": [-0.2, -0.4, 0.3, -0.7, 0.2, 0.7], "moment_of_the_cell_muB": 0.0, "highest_filled_and_lowest_empty_level_on_the_mesh_from_the_vacuum_eV": [-3.98, -3.34], "binding_within_the_cluster_lifted_off_and_frozen_eV": 22.95, "binding_of_that_frozen_cluster_to_the_slab_eV": 4.46, "distance_to_its_periodic_image_ang": 6.8, "atoms_from_its_middle_ang": ["Ta -1.00 -0.77 -0.04", "Ta 1.59 -1.80 -0.26", "Ta -1.67 1.82 0.00", "Ta -0.10 -3.21 0.44", "Ta 0.95 0.80 -0.45", "Ta 0.23 3.16 0.31"], "nearest_slab_atoms_ang": ["O -1.89 -1.18 -1.91", "O 0.92 1.01 -2.59", "O -0.88 -4.46 -1.36", "O 3.23 -3.40 -1.02", "O 0.99 4.74 -1.35", "H 2.55 -4.05 -0.76", "Si -0.57 0.01 -2.45", "H -1.78 -2.09 -2.22", "H -1.60 -4.96 -0.96", "O -4.04 2.55 -1.08", "H 1.83 4.97 -0.92", "O 2.14 -2.12 -3.03", "H -3.89 -0.89 -1.05", "H -4.64 1.83 -0.89", "Si 3.43 -3.01 -2.60", "O -1.63 1.08 -3.14"]}, "heaped": {"shape": "three-dimensional", "raised_atoms": 3, "distances_between_neighbours_ang": [2.53, 2.53, 2.56, 2.57, 2.57, 2.57, 2.58, 2.58, 2.64, 2.78, 3.0, 3.02, 3.14], "each_atom's_nearest_in_the_slab_ang": ["O 2.30", "H 4.15", "H 3.78", "O 2.15", "O 2.12", "Si 4.26"], "heights_over_the_clean_slab's_highest_atom_but_H_ang": [1.44, 3.82, 3.18, 0.68, 1.34, 3.04], "largest_move_of_a_slab_atom_but_H_ang": 1.15, "bader_charge_e": 1.16, "atoms'_Hirshfeld_moments_muB": [0.2, 0.0, 0.1, 0.0, 0.0, -0.2], "moment_of_the_cell_muB": 0.0, "highest_filled_and_lowest_empty_level_on_the_mesh_from_the_vacuum_eV": [-3.59, -2.76], "binding_within_the_cluster_lifted_off_and_frozen_eV": 28.17, "binding_of_that_frozen_cluster_to_the_slab_eV": 3.19, "distance_to_its_periodic_image_ang": 9.6, "atoms_from_its_middle_ang": ["Ta 0.74 -1.14 -0.81", "Ta -0.20 -1.23 1.57", "Ta 1.71 0.48 0.93", "Ta 0.26 1.27 -1.57", "Ta -1.77 -0.51 -0.91", "Ta -0.73 1.13 0.79"], "nearest_slab_atoms_ang": ["O -3.05 -0.47 -2.60", "O -0.33 1.87 -3.55", "O 1.75 -2.76 -2.10", "H -3.17 -1.32 -3.05", "H -1.28 -2.91 -2.07", "Si -1.75 0.72 -3.32", "H 1.89 -3.67 -1.84", "O -2.01 -3.36 -2.54", "O 0.88 -1.40 -4.11", "Si 0.63 2.63 -4.62", "H 3.39 2.45 -1.83", "Si 2.12 -2.30 -3.66"]}, "reacted": {"shape": "three-dimensional", "distances_between_neighbours_ang": [2.46, 2.52, 2.59, 2.59, 2.65, 2.67, 2.71, 2.73, 2.75, 2.78, 2.87, 3.2, 3.22], "each_atom's_nearest_in_the_slab_ang": ["O 1.97, H 2.01", "H 1.90, H 2.04, H 2.11", "H 1.94", "H 1.99", "O 1.91, H 1.98, H 2.05", "O 1.94"], "heights_over_the_clean_slab's_highest_atom_but_H_ang": [1.36, 3.87, 2.93, 3.88, 1.93, 1.37], "slab_bonds_parted": {"H–O": 3}, "largest_move_of_a_slab_atom_but_H_ang": 0.63, "bader_charge_e": 3.73, "atoms'_Hirshfeld_moments_muB": [-0.1, 0.4, 0.4, 0.1, 0.4, 0.8], "moment_of_the_cell_muB": 2.0, "highest_filled_and_lowest_empty_level_on_the_mesh_from_the_vacuum_eV": [-3.78, -3.03], "distance_to_its_periodic_image_ang": 10.3, "atoms_from_its_middle_ang": ["Ta -0.96 0.58 -1.20", "Ta -1.11 1.16 1.32", "Ta -1.22 -1.54 0.37", "Ta 0.81 -0.37 1.32", "Ta 1.42 1.42 -0.62", "Ta 1.06 -1.25 -1.19"], "nearest_slab_atoms_ang": ["H -2.14 -0.40 1.64", "O 2.08 2.04 -2.31", "O 1.85 -2.03 -2.78", "O -1.83 1.19 -2.85", "H -0.34 2.24 -0.24", "H 0.95 1.62 1.37", "Si -1.80 0.66 -4.37"]}}, "states_in_HSE06+D3(BJ)": {"flat": {"moment_of_the_cell_muB": 0.0, "highest_filled_and_lowest_empty_level_on_the_mesh_from_the_vacuum_eV": [-4.04, -3.1]}, "heaped": {"moment_of_the_cell_muB": 0.0, "highest_filled_and_lowest_empty_level_on_the_mesh_from_the_vacuum_eV": [-3.65, -2.52]}, "clean slab": {"band_edges_from_the_vacuum_on_a_2x2_mesh_through_Gamma_eV": [-9.17, -1.4]}, "D3's_part_of_heaped_less_flat_which_can_jump_with_coordination_eV": 0.56}, "lone_adatom": {"binding_against_the_free_atom_eV": {"r²SCAN+rVV10": 1.22, "HSE06+D3(BJ)": 1.15}, "in_r²SCAN+rVV10": {"each_atom's_nearest_in_the_slab_ang": ["O 2.14, O 2.16"], "heights_over_the_clean_slab's_highest_atom_but_H_ang": [0.55], "largest_move_of_a_slab_atom_but_H_ang": 0.58, "bader_charge_e": 0.31, "atoms'_Hirshfeld_moments_muB": [2.7], "moment_of_the_cell_muB": 3.0, "highest_filled_and_lowest_empty_level_on_the_mesh_from_the_vacuum_eV": [-3.37, -2.01]}}, "free_atom's_unpaired_electrons": {"r²SCAN+rVV10": 3.0, "PBEsol": 3.0, "rev-vdW-DF2": 3.0, "HSE06+D3(BJ)": 3.0}, "bulk_metal_cohesive_energy_eV": {"r²SCAN+rVV10": 8.3, "PBEsol": 8.93, "rev-vdW-DF2": 8.26}, "clean_slab_in_r²SCAN+rVV10": {"band_edges_from_the_vacuum_on_a_2x2_mesh_through_Gamma_eV": [-8.31, -1.59]}, "other_runs": "Those of the lone adatom, the clean slab and the other references are in this pair's record of two atoms, and each smaller cluster's in its own.", "notes_on_the_results": {"doubts": ["Under the flat cluster of 5, a slab atom over 4.5 Å away moved by 1.7 Å, so its energy may include a change of the surface itself.", "Under the heaped cluster of 5, a slab atom over 4.5 Å away moved by 1.0 Å, so its energy may include a change of the surface itself.", "Under the flat cluster, a slab atom over 4.5 Å away moved by 0.6 Å, so its energy may include a change of the surface itself.", "Under the heaped cluster, a slab atom over 4.5 Å away moved by 1.1 Å, so its energy may include a change of the surface itself.", "With 1, 2, 3, 4, 5 and 6 Ta a reacted structure lies lower in r²SCAN+rVV10, so the intact ones that the energies use are only metastable.", "The program questioned the state or energy of the heaped cluster of 5 in r²SCAN+rVV10 (unconfirmed_state)."]}, "run_times": ["relaxations with a learned potential, and not DFT, 4 runs (118 atoms): 2 to 80 s each on one shared H100.", "search for a cluster's structures on the learned potential PET-MAD-S v1.6.0 (118 atoms): 2,054 s on 8 vCPUs (AMD EPYC).", "search for a cluster's structures on the learned potential PET-OMat-S v1.0.0 (118 atoms): 1,910 s on 8 vCPUs (AMD EPYC).", "r²SCAN+rVV10 points of a first look at a cluster, in the DFT code, 7 runs (118 atoms): 266 to 548 s each on 8 vCPUs (AMD EPYC).", "r²SCAN+rVV10 points of a first look at a cluster (first steps chosen on PET-MAD-S v1.6.0, corrected to them), in the DFT code, 4 runs (118 atoms): 308 to 812 s each on 8 vCPUs (AMD EPYC, Intel Xeon).", "r²SCAN+rVV10 points of a first look at a cluster (first steps chosen on PET-OMat-S v1.0.0, corrected to them), in the DFT code, 8 runs (118 atoms): 284 to 891 s each on 8 vCPUs (AMD EPYC).", "r²SCAN+rVV10 points that relax a cluster (first steps chosen on PET-OMat-S v1.0.0, corrected to them), in the DFT code, 2 runs (118 atoms): 665 to 1,387 s each on 8 vCPUs (AMD EPYC).", "r²SCAN+rVV10 points that relax a cluster, in the DFT code, 4 runs (118 atoms): 264 to 434 s each on 8 vCPUs (AMD EPYC).", "r²SCAN+rVV10 points that relax a cluster (first steps chosen on PET-MAD-S v1.6.0, corrected to them), in the DFT code (118 atoms): 807 s on 8 vCPUs (AMD EPYC).", "r²SCAN+rVV10 points that relax a cluster, with the search for lower states (first steps chosen on PET-OMat-S v1.0.0, corrected to them), in the DFT code (118 atoms): 776 s on 16 vCPUs (AMD EPYC).", "r²SCAN+rVV10 points that relax a cluster, with the search for lower states, in the DFT code, 3 runs (118 atoms): 1,040 to 2,425 s each on 16 vCPUs (AMD EPYC).", "PBEsol points that relax a cluster, with the search for lower states (first steps chosen on PET-OMat-S v1.0.0, corrected to them), in the DFT code (118 atoms): 1,197 s on 16 vCPUs (AMD EPYC).", "rev-vdW-DF2 points that relax a cluster, with the search for lower states (first steps chosen on PET-OMat-S v1.0.0, corrected to them), in the DFT code (118 atoms): 1,399 s on 16 vCPUs (AMD EPYC).", "rev-vdW-DF2 points that relax a cluster, with the search for lower states, in the DFT code, 3 runs (118 atoms): 466 to 1,165 s each on 16 vCPUs (AMD EPYC).", "HSE06+D3(BJ) single point of a cluster on its slab, with the search for lower states, in the DFT code, 2 runs (118 atoms): 81 to 168 s each on one H200.", "r²SCAN+rVV10 single points of a cluster lifted off its slab, with the search for lower states, in the DFT code, 2 runs (6 atoms): 525 to 662 s each on 8 vCPUs (AMD EPYC).", "PBEsol points that relax a cluster, with the search for lower states, in the DFT code (118 atoms): 891 s on 16 vCPUs (AMD EPYC)."]}